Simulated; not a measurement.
{"formula": "Ca3GaP3", "space_group": "Cmce", "property": "phonon spectrum", "method": {"name": "harmonic phonons by finite displacements in r²SCAN", "program": "The DFT code for the forces and phonopy 4.13 for the interpolation, with our own scripts for the force constants and sums", "known_error": "In our tests of r²SCAN on insulators without moments, the highest optical frequency at Γ, without any longitudinal shift, was typically 1.3% from the measured one (91 crystals) and the entropy at 298 K 1.2% (62), with nine in ten within about 6 and 4%, but one soft polar mode was 30% too low."}, "notes": ["The force constants are from frozen waves at 6 distinct wavevectors, on a superlattice that is at least 12 Å across.", "The LO–TO splitting is from Born charges and ε∞ found by perturbation theory with r²SCAN.", "The optical frequencies at Γ are without the shift of the longitudinal modes.", "The sums over the modes are given whether or not the crystal survives to each temperature, and leave out anharmonicity and thermal expansion.", "An instability between the calculated wavevectors could be missed, as could a weak one to a uniform strain.", "The Debye temperature is that of a Debye spectrum with the same mean frequency, and can lie far from the usual one, which rests on the sound waves.", "The dispersion's lines are in the reciprocal axes of the conventional cell, and run from Γ up to the wave that doubles the primitive cell. A point with * is interpolated, which is least sure for the lowest branches, and can make a real mode imaginary. At ζ = 0 the longitudinal modes have their shift for that direction.", "Wavevectors q are in the reciprocal axes of the conventional cell."], "caution": "The crystal's structure or ground state is in some doubt; see the notes after the results.", "structure": {"cell": {"a": 18.011, "b": 6.143, "c": 11.799}, "sites": [["Ca", "8f", 0, 0.1787, 0.1479], ["Ca", "16g", 0.178, 0.189, 0.8689], ["Ga", "8d", 0.412, 0, 0], ["P", "8f", 0, 0.2123, 0.3931], ["P", "16g", 0.1608, 0.2172, 0.6227]], "relaxed_in": "r²SCAN", "starting_structure": "a guess, made by putting other elements into another crystal's structure, and relaxing or resizing it with learned potentials"}, "values": {"has_imaginary_modes": false, "highest_frequency_cm-1": 365, "optical_frequencies_at_gamma_cm-1": [70, 70, 74, 93, 100, 104, 106, 109, 110, 116, 117, 120, 123, 123, 132, 132, 135, 135, 138, 138, 139, 140, 148, 149, 151, 156, 157, 168, 169, 174, 176, 179, 181, 181, 182, 183, 186, 186, 190, 190, 190, 191, 192, 196, 199, 203, 206, 208, 208, 211, 213, 213, 215, 217, 218, 220, 222, 223, 224, 228, 234, 234, 238, 249, 255, 268, 274, 283, 294, 317, 322, 323, 324, 326, 327, 329, 330, 338, 343, 347, 353], "highest_longitudinal_frequency_at_gamma_cm-1": 365, "frequencies_at_zone_boundary_cm-1": {"q = (0, 0, 1/2)": [45, 45, 48, 48, 82, 82, 88, 88, 103, 103, 110, 110, 119, 119, 119, 119, 123, 123, 127, 127, 136, 136, 139, 139, 140, 140, 150, 150, 162, 162, 168, 168, 178, 178, 178, 178, 180, 180, 185, 185, 190, 190, 192, 192, 193, 193, 202, 202, 203, 203, 206, 206, 212, 212, 214, 214, 217, 217, 224, 224, 225, 225, 234, 234, 238, 238, 261, 261, 268, 268, 291, 291, 320, 320, 322, 322, 330, 330, 337, 337, 343, 343, 361, 361], "q = (1, 0, 0)": [57, 58, 58, 58, 86, 89, 93, 95, 96, 98, 101, 108, 109, 116, 120, 125, 126, 128, 130, 131, 134, 135, 141, 143, 145, 150, 152, 156, 158, 164, 165, 167, 167, 169, 173, 173, 174, 175, 176, 182, 186, 191, 191, 192, 195, 197, 198, 200, 202, 202, 202, 206, 208, 211, 215, 218, 220, 221, 222, 227, 228, 231, 233, 234, 245, 248, 248, 264, 267, 275, 289, 305, 315, 320, 323, 325, 327, 332, 334, 338, 350, 351, 354, 355], "q = (1/2, 1/2, 0)": [70, 70, 75, 75, 81, 81, 89, 89, 98, 98, 102, 102, 105, 105, 110, 110, 120, 120, 125, 125, 129, 129, 134, 134, 139, 139, 143, 143, 147, 147, 152, 152, 168, 168, 180, 180, 187, 187, 189, 189, 195, 195, 203, 203, 206, 206, 210, 210, 212, 212, 217, 217, 219, 219, 224, 224, 230, 230, 236, 236, 243, 243, 245, 245, 247, 247, 254, 254, 273, 273, 287, 287, 320, 320, 325, 325, 330, 330, 337, 337, 343, 343, 352, 352], "q = (1, 0, 1/2)": [70, 70, 70, 70, 78, 78, 79, 79, 106, 106, 106, 106, 119, 119, 125, 125, 127, 127, 127, 127, 138, 138, 140, 140, 140, 140, 154, 154, 159, 159, 160, 160, 170, 170, 175, 175, 176, 176, 182, 182, 185, 185, 189, 189, 196, 196, 199, 199, 206, 206, 207, 207, 209, 209, 218, 218, 223, 223, 224, 224, 226, 226, 231, 231, 247, 247, 258, 258, 270, 270, 296, 296, 321, 321, 323, 323, 326, 326, 338, 338, 355, 355, 355, 355], "q = (1/2, 1/2, 1/2)": [72, 72, 76, 76, 77, 77, 90, 90, 98, 98, 100, 100, 102, 102, 109, 109, 120, 120, 120, 120, 132, 132, 135, 135, 139, 139, 147, 147, 149, 149, 162, 162, 169, 169, 173, 173, 186, 186, 191, 191, 198, 198, 200, 200, 208, 208, 211, 211, 212, 212, 216, 216, 219, 219, 222, 222, 233, 233, 238, 238, 238, 238, 240, 240, 247, 247, 255, 255, 275, 275, 285, 285, 321, 321, 327, 327, 328, 328, 338, 338, 339, 339, 356, 356]}, "dispersion_cm-1": {"(ζ, 0, 0)": {"ζ = 0": [0, 0, 0, 70, 70, 74, 93, 100, 104, 106, 109, 110, 116, 117, 120, 123, 123, 132, 135, 135, 136, 138, 138, 139, 142, 148, 149, 151, 156, 157, 168, 169, 176, 176, 179, 181, 182, 183, 184, 186, 186, 190, 190, 190, 191, 192, 196, 199, 203, 206, 208, 208, 211, 213, 213, 215, 217, 218, 220, 222, 224, 228, 234, 234, 238, 249, 255, 265, 268, 274, 283, 306, 317, 323, 323, 326, 327, 329, 330, 339, 343, 347, 353, 360], "ζ = 1/2*": [30, 31, 52, 73, 74, 77, 86, 93, 102, 107, 108, 110, 113, 120, 120, 123, 126, 128, 129, 135, 137, 139, 139, 143, 144, 148, 150, 154, 157, 158, 159, 168, 171, 173, 175, 176, 180, 180, 181, 183, 185, 189, 192, 193, 194, 196, 197, 201, 202, 203, 204, 208, 210, 212, 214, 215, 219, 220, 221, 222, 227, 231, 232, 239, 242, 244, 253, 264, 268, 275, 286, 305, 316, 322, 323, 325, 328, 329, 333, 339, 345, 349, 354, 358], "ζ = 1": [57, 58, 58, 58, 86, 89, 93, 95, 96, 98, 101, 108, 109, 116, 120, 125, 126, 128, 130, 131, 134, 135, 141, 143, 145, 150, 152, 156, 158, 164, 165, 167, 167, 169, 173, 173, 174, 175, 176, 182, 186, 191, 191, 192, 195, 197, 198, 200, 202, 202, 202, 206, 208, 211, 215, 218, 220, 221, 222, 227, 228, 231, 233, 234, 245, 248, 248, 264, 267, 275, 289, 305, 315, 320, 323, 325, 327, 332, 334, 338, 350, 351, 354, 355]}, "(0, ζ, 0)": {"ζ = 0": [0, 0, 0, 70, 70, 74, 93, 100, 105, 106, 109, 110, 116, 117, 120, 123, 123, 132, 132, 135, 135, 138, 138, 139, 140, 148, 149, 151, 156, 157, 168, 169, 174, 176, 179, 181, 182, 183, 183, 186, 186, 190, 190, 190, 191, 192, 197, 199, 206, 208, 208, 211, 213, 213, 215, 217, 218, 220, 222, 223, 224, 228, 234, 234, 238, 249, 255, 268, 272, 274, 283, 294, 317, 323, 323, 324, 327, 329, 330, 339, 342, 343, 347, 364], "ζ = 1/2*": [68, 71, 74, 80, 80, 85, 85, 90, 93, 99, 101, 102, 106, 106, 111, 115, 116, 118, 120, 126, 129, 131, 132, 137, 138, 139, 141, 143, 148, 148, 157, 162, 163, 165, 170, 179, 183, 189, 190, 191, 196, 198, 201, 203, 206, 208, 209, 211, 215, 215, 216, 218, 219, 220, 224, 227, 228, 229, 232, 235, 241, 242, 245, 248, 249, 251, 251, 254, 273, 273, 283, 291, 320, 323, 324, 326, 328, 331, 335, 337, 343, 344, 352, 352], "ζ = 1": [57, 58, 58, 58, 86, 89, 93, 95, 96, 98, 101, 108, 109, 116, 120, 125, 126, 128, 130, 131, 134, 135, 141, 143, 145, 150, 152, 156, 158, 164, 165, 167, 167, 169, 173, 173, 174, 175, 176, 182, 186, 191, 191, 192, 195, 197, 198, 200, 202, 202, 202, 206, 208, 211, 215, 218, 220, 221, 222, 227, 228, 231, 233, 234, 245, 248, 248, 264, 267, 275, 289, 305, 315, 320, 323, 325, 327, 332, 334, 338, 350, 351, 354, 355]}, "(0, 0, ζ)": {"ζ = 0": [0, 0, 0, 70, 70, 74, 93, 100, 104, 106, 109, 110, 116, 117, 120, 123, 124, 132, 132, 135, 135, 138, 138, 139, 140, 148, 149, 153, 156, 157, 168, 169, 174, 176, 179, 181, 181, 182, 183, 186, 186, 190, 190, 191, 191, 192, 196, 199, 203, 206, 208, 211, 212, 213, 213, 215, 217, 220, 222, 223, 224, 224, 228, 234, 238, 249, 255, 265, 268, 274, 283, 294, 317, 323, 324, 326, 327, 329, 330, 339, 343, 347, 353, 365], "ζ = 1/4*": [24, 25, 43, 61, 64, 80, 96, 96, 103, 106, 109, 115, 115, 116, 122, 123, 124, 126, 129, 132, 135, 136, 138, 139, 142, 142, 144, 154, 159, 162, 167, 169, 175, 176, 178, 180, 181, 184, 184, 185, 189, 190, 190, 192, 192, 192, 199, 199, 204, 204, 205, 209, 213, 213, 213, 213, 219, 219, 219, 224, 224, 227, 229, 234, 237, 246, 257, 264, 268, 272, 287, 293, 318, 323, 323, 323, 329, 330, 333, 339, 342, 345, 356, 364], "ζ = 1/2": [45, 45, 48, 48, 82, 82, 88, 88, 103, 103, 110, 110, 119, 119, 119, 119, 123, 123, 127, 127, 136, 136, 139, 139, 140, 140, 150, 150, 162, 162, 168, 168, 178, 178, 178, 178, 180, 180, 185, 185, 190, 190, 192, 192, 193, 193, 202, 202, 203, 203, 206, 206, 212, 212, 214, 214, 217, 217, 224, 224, 225, 225, 234, 234, 238, 238, 261, 261, 268, 268, 291, 291, 320, 320, 322, 322, 330, 330, 337, 337, 343, 343, 361, 361]}}, "density_of_states": {"bin_width_cm-1": 20, "percent_of_modes": [0, 0, 1, 4, 5, 8, 10, 7, 7, 9, 14, 9, 5, 3, 2, 1, 9, 4, 0]}, "mean_frequency_cm-1": 196, "mean_frequency_by_element_cm-1": {"Ca": 165, "Ga": 178, "P": 231}, "debye_temperature_of_the_mean_frequency_K": 375, "widest_gap_cm-1": 9, "branch_groups": [{"branches": 70, "range_cm-1": [0, 275], "kinetic_energy_percent": {"Ca": 50, "P": 36, "Ga": 14}}, {"branches": 2, "range_cm-1": [282, 306], "kinetic_energy_percent": {"P": 63, "Ga": 25, "Ca": 12}}, {"branches": 12, "range_cm-1": [315, 365], "kinetic_energy_percent": {"P": 80, "Ga": 15}}], "zero_point_energy_meV_per_atom": 36.4, "vibrational_free_energy_meV_per_atom": {"50 K": 36, "100 K": 33, "200 K": 18, "298 K": -8, "600 K": -130, "1000 K": -351}, "vibrational_entropy_J_per_K_mol_atoms": {"50 K": 2.2, "100 K": 8.7, "200 K": 21.0, "298 K": 29.8, "600 K": 46.4, "1000 K": 59.0}, "isochoric_heat_capacity_J_per_K_mol_atoms": {"50 K": 5.3, "100 K": 13.8, "200 K": 20.9, "298 K": 22.9, "600 K": 24.4, "1000 K": 24.8}, "isochoric_specific_heat_at_298_K_J_per_g_K": 0.568, "mean_on_site_force_constant_N_per_m": {"Ca": 72, "Ga": 164, "P": 110}, "rms_displacement_along_one_axis_at_298_K_Å": {"Ca": 0.105, "Ga": 0.09, "P": 0.096}, "rms_displacement_along_one_axis_at_0_K_Å": {"Ca": 0.054, "Ga": 0.043, "P": 0.053}, "rms_displacement_by_axis_at_298_K_Å": {"Ca": {"a": 0.106, "b": 0.109, "c": 0.099}, "Ga": {"a": 0.09, "b": 0.089, "c": 0.093}, "P": {"a": 0.094, "b": 0.102, "c": 0.093}}}, "ground_state": {"method": "r²SCAN", "program": "dft", "energy_above_hull_meV_per_atom": 16, "magnetic_order": "none"}, "notes_on_the_results": {"notes": ["The zone's boundary is listed only where a wave doubles the cell. The softest mode there has 43% of its kinetic energy on Ca, 31% on P and 26% on Ga, and moves the atoms mostly along a.", "The remaining notes are on the crystal's structure and ground state.", "The crystal lies 16 meV per atom above another structure of this formula, one built by analogy with a form of Ca₃InP₃, in space group Pnma.", "At its size, the gap in r²SCAN is typically 20 to 40% too narrow, by our tests, and can be under half the real one."]}, "run_times": {"this_property": ["r²SCAN single point, 103 runs: from 16 s (28 atoms, 96 k-points) to 3.5 min (56 atoms, 48 k-points) on 16 vCPUs, summing to 2.4 h.", "r²SCAN DFPT permittivity and Born charges with their ground state (28 atoms, 45 k-points, further k-points of its own for the field's response): 72 s on 16 vCPUs (AMD EPYC).", "phonopy, phonon spectrum and thermal properties from given force constants (28 atoms): 12 s on 4 vCPUs (Intel Xeon).", "phonopy, phonon density of states from given force constants (28 atoms): 3 s on 4 vCPUs (Intel Xeon).", "phonopy, phonon dispersion from given force constants (28 atoms): 2 s on 4 vCPUs (Intel Xeon).", "Together these used 39 vCPU-hours."]}}